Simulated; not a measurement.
{"property": "nucleation of a metal on a surface: a small cluster, flat against heaped", "metal": "Cu", "atoms": 3, "substrate": "TiN(111), with a full layer of F in the places of the next N", "series": ["Cu clusters on TiN(111), with a full layer of F in the places of the next N, by the number of atoms", "Clusters of 3 atoms on TiN(111), with a full layer of F in the places of the next N, by the metal", "Clusters of 3 Cu atoms, by the substrate"], "slab": "The slab was cut from the bulk crystal, with 7 atomic layers, of which 4 are Ti. The lowest 3 are held at the bulk's places. A held layer of O covers its back. Its cell has 108 atoms. The full, ordered layer is an idealised ending.", "method": "Plane-wave PAW DFT, with a dipole correction, a 3×3 k-mesh and 0.15 eV of Gaussian smearing, from which the energies are extrapolated to none. r²SCAN+rVV10 (cutoff 570 eV) chose the structures. RPBE (510 eV) and PBEsol (510 eV) relaxed those again wherever they give a value, with no wider search. All are on r²SCAN+rVV10's lattice. In the DFT code each final energy had a search for lower electronic states with collinear spins, which doesn't try every magnetic order. There is no spin–orbit, zero-point or thermal term, and no vibrations were calculated. The free atom is in each method's lowest state, which needn't be the real atom's.", "search": "The learned potentials PET-MAD-S v1.6.0 and PET-OMat-S v1.0.0 (with D3) and a third one relaxed 406 random, grown and altered starts, and any that split or came within 4.3 Å of its periodic image was dropped. r²SCAN+rVV10 at 450 eV on a 2×2 k-mesh shifted off Γ began to relax 14 of their low structures, and went on with 7, of which 3 had the full settings. A potential also chose some of the relaxations' steps, but every structure here ends on DFT's own forces (at most 0.06 eV/Å, or 0.08 in the other relaxed methods).", "definitions": "A cluster is heaped if an atom sits on top of others, or stands over 1.2 Å above one and clearly further from the slab, so an upright one counts. Any other is called flat, and can be tilted, puckered or even three-dimensional. Either may be a saddle. One under which a bond of the slab has parted counts apart, as reacted. Reactions, alloying and defects weren't searched for. But for their difference, the energies are of the lower of flat and heaped, and a positive binding is a gain.", "known_errors": "This method missed our own marks against measurements. In r²SCAN+rVV10, dimers' binding on metals had a median error of 47% (0.09 eV; always guessing the measured median gives 34%), too strong in 6 of 14, with the right sign in 10 of 11 changes over 0.1 eV. Lone atoms' binding, nearly all on metals, had a median error of 26% (0.53 eV; always guessing the measured median gives 15%), too strong in 21 of 26, with the right sign in 48 of 62 changes over 0.1 eV. Whether the flat cluster of six is the lower gave the observed wetting in 50 of 59 pairs, and wrongly said 'wets' in 9 and 'does not wet' in 0, while guessing that metals alone are wetted gets 50. No nitride, silica or passivated face was among these. A search of twice the effort from another seed, on 25 random pairs of this sort, ended over 0.1 eV lower for 8 of 129 structures and as much higher for 1 (by at most 1.2 eV, or 11% of that one's binding against free atoms). It found 6 forms that the first hadn't, and missed 3. With a denser mesh (and a metal one layer thicker) or a wider sheet, the binding per atom of 12 clusters of four against free atoms moved by at most 0.09 eV (2%). Heaped less flat moved by at most 0.11 eV (10% of its mean size), but for one case whose new search missed the lowest heap, by 2.0 eV.", "doubts": ["Some of these results are doubtful; see the notes after them."], "energies_eV": {"heaped less flat, for the whole cluster (positive if flat is lower)": {"r²SCAN+rVV10": -0.4}, "binding per atom, against lone adatoms": {"r²SCAN+rVV10": 1.46, "RPBE": 1.2, "PBEsol": 1.46}, "binding of the last atom, against a lone adatom": {"r²SCAN+rVV10": 2.03, "RPBE": 1.53, "PBEsol": 1.95}, "energy per atom over the bulk metal": {"r²SCAN+rVV10": 2.46, "RPBE": 1.83, "PBEsol": 2.46}, "binding per atom, against free atoms": {"r²SCAN+rVV10": 1.68, "RPBE": 1.21, "PBEsol": 1.62}}, "agreement_on_the_sign": {"binding per atom, against lone adatoms": "all 3 methods agree"}, "changes_of_form": ["In RPBE the flat cluster became heaped.", "In PBEsol the flat cluster became heaped."], "structures_in_r²SCAN+rVV10": {"surface_cell_ang": [[10.35, 0.0], [-5.17, 8.96]], "flat": {"shape": "planar", "raised_atoms": 0, "distances_between_neighbours_ang": [2.28, 2.28, 2.29], "each_atom's_nearest_in_the_slab_ang": ["F 2.22", "F 2.11", "F 2.16"], "heights_over_the_clean_slab's_highest_atom_but_H_ang": [2.27, 2.15, 2.21], "largest_move_of_a_slab_atom_but_H_ang": 0.18, "bader_charge_e": 0.72, "atoms'_Hirshfeld_moments_muB": [0.0, 0.0, 0.0], "moment_of_the_cell_muB": 0.0, "work_function_eV": 3.31, "binding_within_the_cluster_lifted_off_and_frozen_eV": 3.94, "binding_of_that_frozen_cluster_to_the_slab_eV": 0.69, "distance_to_its_periodic_image_ang": 8.4, "atoms_from_its_middle_ang": ["Cu 0.66 -1.14 0.06", "Cu 0.66 1.14 -0.06", "Cu -1.32 0.00 0.00"], "nearest_slab_atoms_ang": ["F 0.93 1.71 -2.07", "F -1.83 0.12 -2.10", "F 0.93 -1.47 -2.11"]}, "heaped": {"shape": "planar", "raised_atoms": 1, "distances_between_neighbours_ang": [2.26, 2.26, 2.36], "each_atom's_nearest_in_the_slab_ang": ["F 2.00", "F 4.06", "F 2.03"], "heights_over_the_clean_slab's_highest_atom_but_H_ang": [1.89, 3.77, 1.8], "largest_move_of_a_slab_atom_but_H_ang": 0.38, "bader_charge_e": 0.79, "atoms'_Hirshfeld_moments_muB": [0.0, 0.0, 0.0], "moment_of_the_cell_muB": 0.0, "work_function_eV": 2.85, "binding_within_the_cluster_lifted_off_and_frozen_eV": 3.97, "binding_of_that_frozen_cluster_to_the_slab_eV": 1.06, "distance_to_its_periodic_image_ang": 8.0, "atoms_from_its_middle_ang": ["Cu 1.20 0.01 -0.60", "Cu -0.05 0.04 1.28", "Cu -1.16 -0.06 -0.69"], "nearest_slab_atoms_ang": ["F 2.36 -0.05 -2.23", "F -2.52 -0.09 -2.19", "F -0.20 -1.58 -2.45", "F -0.18 1.42 -2.53", "Ti 0.76 -0.12 -3.75"]}}, "lone_adatom": {"binding_against_the_free_atom_eV": {"r²SCAN+rVV10": 0.21, "RPBE": 0.01, "PBEsol": 0.16}, "in_r²SCAN+rVV10": {"each_atom's_nearest_in_the_slab_ang": ["F 2.33"], "heights_over_the_clean_slab's_highest_atom_but_H_ang": [2.16], "largest_move_of_a_slab_atom_but_H_ang": 0.04, "bader_charge_e": 0.1, "atoms'_Hirshfeld_moments_muB": [0.8], "moment_of_the_cell_muB": 1.0, "work_function_eV": 4.58}, "note": "It was searched both with and without a starting spin. PBEsol took the other search's structure, which is lower there."}, "free_atom's_unpaired_electrons": {"r²SCAN+rVV10": 1.0, "RPBE": 1.0, "PBEsol": 1.0}, "bulk_metal_cohesive_energy_eV": {"r²SCAN+rVV10": 4.14, "RPBE": 3.04, "PBEsol": 4.08}, "clean_slab_in_r²SCAN+rVV10": {"work_function_eV": 4.28}, "other_runs": "Those of the lone adatom, the clean slab and the other references are in this pair's record of two atoms, and each smaller cluster's in its own.", "notes_on_the_results": {"doubts": ["The lone adatom is only metastable. A separate search found one that stretches or opens a bond of the surface, and is more strongly bound by 0.30 eV in r²SCAN+rVV10 (58% of its binding)."]}, "run_times": ["relaxations with a learned potential, and not DFT, 3 runs (111 atoms): 1 to 10 s each on one shared H100.", "search for a cluster's structures on the learned potential PET-MAD-S v1.6.0 (111 atoms): 1,115 s on 8 vCPUs (AMD EPYC).", "search for a cluster's structures on the learned potential PET-OMat-S v1.0.0 (111 atoms): 358 s on 8 vCPUs (AMD EPYC).", "r²SCAN+rVV10 points of a first look at a cluster, in the DFT code, 3 runs (111 atoms): 81 to 189 s each on 8 vCPUs (AMD EPYC, Intel Xeon).", "r²SCAN+rVV10 points of a first look at a cluster (first steps chosen on PET-OMat-S v1.0.0, corrected to them), in the DFT code, 8 runs (111 atoms): 87 to 257 s each on 8 vCPUs (AMD EPYC, Intel Xeon).", "r²SCAN+rVV10 points of a first look at a cluster (first steps chosen on PET-MAD-S v1.6.0, corrected to them), in the DFT code, 3 runs (111 atoms): 89 to 255 s each on 8 vCPUs (AMD EPYC, Intel Xeon).", "r²SCAN+rVV10 points that relax a cluster (first steps chosen on PET-OMat-S v1.0.0, corrected to them), in the DFT code, 2 runs (111 atoms): 401 to 558 s each on 8 vCPUs (Intel Xeon).", "r²SCAN+rVV10 points that relax a cluster (first steps chosen on PET-MAD-S v1.6.0, corrected to them), in the DFT code (111 atoms): 217 s on 8 vCPUs (Intel Xeon).", "r²SCAN+rVV10 points that relax a cluster, with the search for lower states, in the DFT code, 2 runs (111 atoms): 582 to 934 s each on 32 vCPUs (AMD EPYC).", "r²SCAN+rVV10 points that relax a cluster, with the search for lower states (first steps chosen on PET-OMat-S v1.0.0, corrected to them), in the DFT code (111 atoms): 1,057 s on 32 vCPUs (Intel Xeon).", "RPBE points that relax a cluster, with the search for lower states, in the DFT code, 3 runs (111 atoms): 232 to 810 s each on 32 vCPUs (AMD EPYC, Intel Xeon).", "PBEsol points that relax a cluster, with the search for lower states, in the DFT code, 2 runs (111 atoms): 299 to 591 s each on 32 vCPUs (AMD EPYC, Intel Xeon).", "r²SCAN+rVV10 single points of a cluster lifted off its slab, with the search for lower states, in the DFT code, 2 runs (3 atoms): 138 to 288 s each on 8 vCPUs (Intel Xeon)."]}